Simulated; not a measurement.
{"formula": "RaAtBr", "space_group": "Pnma", "property": "orbital make-up of the electronic states", "method": {"name": "r²SCAN+rVV10, with Löwdin's projections of the states", "program": "our DFT code", "known_error": "In our tests on 61 crystals, our DFT code and VASP agreed within 0.05 eV on a centre and 1 point on a share nine times in ten, but another choice of orbitals often changes a share by 10 to 60% of itself, and typically moves a centre by 0.1 eV, or by 0.3 for an early metal's d and 0.7 for a metal's p."}, "notes": ["Our DFT code projects the states on free atoms' orbitals, made orthogonal by Löwdin's method, and our own script averages over energy, so counts and shares are approximate.", "A shell's centre is the mean energy of the middle 80% of its filled states, over all its element's atoms, and its marks are the means around their 10% and 90% points. Its count includes its share of the bonds, so a formally empty shell has one too.", "Energies are from the valence-band top, and states are counted down to −17 eV. A shell may have gaps between its marks, so its centre is a mean and needn't be a level. Weight in a distant band can pull a mark far out, and the centre too.", "The shares of the highest filled and the lowest empty state are means over any states that are degenerate with them. Those within 0.3 eV can differ, since a flatter band nearby can outweigh that state.", "The empty d shell of Ra is projected on for the shares, and not for the counts.", "The d shell of Ra is wide enough to take in part of the neighbours' states, so its weight in the filled states can be too high.", "These states are calculated without spin–orbit coupling, which would split At 6p and Br 4p.", "The remaining notes are on the crystal's structure and ground state.", "Nearly all the compounds of At and Ra from which the hull is built are copies of like elements' compounds, so a missing competing phase is likelier than usual.", "Spin–orbit coupling, left out unless a result names it, is strong in At. In our r²SCAN tests it raised four astatides' formation energies by 0.2 eV per At atom, lowered KAtF₄'s by as much, and narrowed the astatides' gaps by up to 0.9 eV.", "The gap in r²SCAN+rVV10 is typically 20 to 30% too narrow, by our tests.", "With spin–orbit coupling a gap in r²SCAN+rVV10 is usually too narrow, so it needn't be nearer the real one than the gap without."], "caution": "Some of these results are doubtful; see the notes after them.", "structure": {"cell": {"a": 9.014, "b": 5.27, "c": 10.327}, "sites": [["Ra", "4c", 0.2246, 0.25, 0.1231], ["At", "4c", 0.4737, 0.25, 0.8292], ["Br", "4c", 0.3552, 0.25, 0.4332]], "relaxed_in": "r²SCAN+rVV10", "starting_structure": "a guess, made by putting other elements into another crystal's structure, with its cell estimated from like compounds, by learned potentials and a fit to DFT's volumes"}, "values": {"filled_shells": {"At 6p": {"electrons_per_atom": 5.7, "centre_eV": -0.97, "lower_mark_eV": -2.3, "upper_mark_eV": -0.4}, "Br 4p": {"electrons_per_atom": 5.8, "centre_eV": -2.02, "lower_mark_eV": -2.7, "upper_mark_eV": -0.9}}, "shares_within_0.3_eV_of_the_valence_band_top_percent": {"At 6p": 81, "Br 4p": 15, "Ra 6d": 2, "the rest": 2}, "shares_within_0.3_eV_of_the_conduction_band_bottom_percent": {"Ra 6d": 54, "At 6p": 1, "Br 4p": 1, "the rest": 44}, "shares_of_the_highest_filled_state_percent": {"At 6p": 80, "Br 4p": 18, "Ra 6d": 1, "the rest": 1}, "shares_of_the_lowest_empty_state_percent": {"Ra 6d": 2, "the rest": 97}}, "ground_state": {"method": "r²SCAN+rVV10", "program": "our DFT code", "energy_above_hull_meV_per_atom": 0, "magnetic_order": "none"}, "notes_on_the_results": {"notes": ["The rest of the states lies in shells that aren't named, such as most elements' outer s, or in no orbital, as between the atoms. At the conduction-band bottom it is so large that the named shells are a poor description. Most metals' empty p shells aren't projected on, so their neighbours' counts and shares take in part of that weight."]}, "run_times": {"this_property": ["Our DFT code, r²SCAN+rVV10 single point with density of states, 2 runs (12 atoms, 45 k-points, 396-point k-mesh for the density of states): 23 to 50 s each on 16 vCPUs.", "Of these, the runs added for the analysis of the shells (methods run: r²SCAN+rVV10) used 6.1 vCPU-minutes.", "Of these, the runs added for the analysis of the band edges (methods run: r²SCAN+rVV10) used 13 vCPU-minutes.", "A calculation may also rest on runs that weren't added for it."]}}